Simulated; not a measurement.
{"series": "Mg clusters on bare Ge(100), with buckled dimers (p(2×2))", "what_changes": "the number of atoms", "about": "These values are gathered from the members' own records, and the series may have further members that aren't given here. A pair of members is compared in the methods that have both. The methods disagree on it if two put it in opposite orders, each by more than any stated margin, and it's otherwise too close to tell if one is within that margin. Signs are counted likewise. A percentage is null where the mean size is within the margin. Agreement between methods doesn't show that they're right.", "quantities": [{"quantity": "binding of the last atom, against a lone adatom, in eV", "methods_and_checks": ["Slab DFT in our DFT code, on the lowest flat and heaped clusters that a search with learned potentials and DFT found. Each semilocal method relaxed those, and any hybrid's or VASP's values are single points. A positive binding is a gain. One that breaks or much stretches a bond of the slab counts as reacted, and is used only where no other was found, or where most clusters react. A cluster is heaped if an atom sits on top of others, or stands over 1.2 Å above one and clearly further from the slab, so an upright one counts. Any other is called flat, and can be tilted, puckered or even three-dimensional. Either may be a saddle. This method missed our own marks against measurements. In r²SCAN+rVV10, dimers' binding on metals had a median error of 47% (0.09 eV; always guessing the measured median gives 34%), too strong in 6 of 14, with the right sign in 10 of 11 changes over 0.1 eV. Lone atoms' binding, nearly all on metals, had a median error of 26% (0.53 eV; always guessing the measured median gives 15%), too strong in 21 of 26, with the right sign in 48 of 62 changes over 0.1 eV. Whether the flat cluster of six is the lower gave the observed wetting in 50 of 59 pairs, and wrongly said 'wets' in 9 and 'does not wet' in 0, while guessing that metals alone are wetted gets 50. No nitride, silica or passivated face was among these. The search can miss a form's lowest cluster, and the slab, its mesh or a sheet's cell can be too small. A search of twice the effort from another seed, on 25 random pairs whose surface mostly stays intact, ended over 0.1 eV lower for 8 of 129 structures and as much higher for 1 (by at most 1.2 eV, or 11% of that one's binding against free atoms). It found 6 forms that the first hadn't, and missed 3. With a denser mesh (and a metal one layer thicker) or a wider sheet, the binding per atom of 12 clusters of four against free atoms moved by at most 0.09 eV (2%). Heaped less flat moved by at most 0.11 eV (10% of its mean size), but for one case whose new search missed the lowest heap, by 2.0 eV."], "members": [{"member": "2 atoms", "note": "Its flat form's atoms differ in height by 1.3 Å, so that form isn't a level layer. Its own record lists doubts.", "r²SCAN+rVV10": 0.09, "PBEsol": 0.03, "rev-vdW-DF2": 0.08, "HSE06+D3(BJ)": 0.2}, {"member": "3 atoms", "note": "Its flat form's atoms differ in height by 1.6 Å, so that form isn't a level layer. Its own record lists doubts.", "r²SCAN+rVV10": 0.16, "PBEsol": 0.17, "rev-vdW-DF2": 0.04}, {"member": "4 atoms", "note": "Its flat form's atoms differ in height by 1.9 Å, so that form isn't a level layer. Its heaped form reaches 0.9 Å deeper than the flat one, into the surface or a hollow of it, and so isn't a mound on top. Its own record lists doubts.", "r²SCAN+rVV10": 0.24, "PBEsol": 0.22, "rev-vdW-DF2": 0.11}, {"member": "5 atoms", "note": "Its flat form's atoms differ in height by 2.0 Å, so that form isn't a level layer. Its own record lists doubts.", "r²SCAN+rVV10": 0.35, "PBEsol": 0.41, "rev-vdW-DF2": 0.35}, {"member": "6 atoms", "note": "Its flat form's atoms differ in height by 1.9 Å, so that form isn't a level layer. Its own record lists doubts.", "r²SCAN+rVV10": -0.09, "PBEsol": -0.09, "rev-vdW-DF2": -0.04}], "agreement": {"margin": 0.05, "all methods": {"on_each_member's_sign": {"agree": 2, "disagree": 0, "too_close_to_tell": 3}, "on_each_pair's_order": {"agree": 7, "disagree": 0, "too_close_to_tell": 3}}, "PBEsol against r²SCAN+rVV10": {"on_each_member's_sign": {"agree": 4, "disagree": 0, "too_close_to_tell": 1}, "on_each_pair's_order": {"agree": 9, "disagree": 0, "too_close_to_tell": 1}, "mean_difference": -0.002, "mean_absolute_difference_as_percent_of_the_mean_size": 16.1, "mean_absolute_difference_in_changes_between_members_as_percent_of_their_mean_size": 26.2}, "rev-vdW-DF2 against r²SCAN+rVV10": {"on_each_member's_sign": {"agree": 3, "disagree": 0, "too_close_to_tell": 2}, "on_each_pair's_order": {"agree": 8, "disagree": 0, "too_close_to_tell": 2}, "mean_difference": -0.042, "mean_absolute_difference_as_percent_of_the_mean_size": 33.3, "mean_absolute_difference_in_changes_between_members_as_percent_of_their_mean_size": 46.6}}}, {"quantity": "energy per atom over the bulk metal, in eV", "methods_and_checks": ["Slab DFT in our DFT code, on the lowest flat and heaped clusters that a search with learned potentials and DFT found. Each semilocal method relaxed those, and any hybrid's or VASP's values are single points. A positive binding is a gain. One that breaks or much stretches a bond of the slab counts as reacted, and is used only where no other was found, or where most clusters react. A cluster is heaped if an atom sits on top of others, or stands over 1.2 Å above one and clearly further from the slab, so an upright one counts. Any other is called flat, and can be tilted, puckered or even three-dimensional. Either may be a saddle. This method missed our own marks against measurements. In r²SCAN+rVV10, dimers' binding on metals had a median error of 47% (0.09 eV; always guessing the measured median gives 34%), too strong in 6 of 14, with the right sign in 10 of 11 changes over 0.1 eV. Lone atoms' binding, nearly all on metals, had a median error of 26% (0.53 eV; always guessing the measured median gives 15%), too strong in 21 of 26, with the right sign in 48 of 62 changes over 0.1 eV. Whether the flat cluster of six is the lower gave the observed wetting in 50 of 59 pairs, and wrongly said 'wets' in 9 and 'does not wet' in 0, while guessing that metals alone are wetted gets 50. No nitride, silica or passivated face was among these. The search can miss a form's lowest cluster, and the slab, its mesh or a sheet's cell can be too small. A search of twice the effort from another seed, on 25 random pairs whose surface mostly stays intact, ended over 0.1 eV lower for 8 of 129 structures and as much higher for 1 (by at most 1.2 eV, or 11% of that one's binding against free atoms). It found 6 forms that the first hadn't, and missed 3. With a denser mesh (and a metal one layer thicker) or a wider sheet, the binding per atom of 12 clusters of four against free atoms moved by at most 0.09 eV (2%). Heaped less flat moved by at most 0.11 eV (10% of its mean size), but for one case whose new search missed the lowest heap, by 2.0 eV."], "members": [{"member": "2 atoms", "note": "Its flat form's atoms differ in height by 1.3 Å, so that form isn't a level layer. Its own record lists doubts.", "r²SCAN+rVV10": -0.16, "PBEsol": -0.08, "rev-vdW-DF2": -0.18}, {"member": "3 atoms", "note": "Its flat form's atoms differ in height by 1.6 Å, so that form isn't a level layer. Its own record lists doubts.", "r²SCAN+rVV10": -0.2, "PBEsol": -0.14, "rev-vdW-DF2": -0.18}, {"member": "4 atoms", "note": "Its flat form's atoms differ in height by 1.9 Å, so that form isn't a level layer. Its heaped form reaches 0.9 Å deeper than the flat one, into the surface or a hollow of it, and so isn't a mound on top. Its own record lists doubts.", "r²SCAN+rVV10": -0.24, "PBEsol": -0.17, "rev-vdW-DF2": -0.19}, {"member": "5 atoms", "note": "Its flat form's atoms differ in height by 2.0 Å, so that form isn't a level layer. Its own record lists doubts.", "r²SCAN+rVV10": -0.28, "PBEsol": -0.23, "rev-vdW-DF2": -0.25}, {"member": "6 atoms", "note": "Its flat form's atoms differ in height by 1.9 Å, so that form isn't a level layer. Its own record lists doubts.", "r²SCAN+rVV10": -0.24, "PBEsol": -0.19, "rev-vdW-DF2": -0.23}], "agreement": {"margin": 0.04, "all methods": {"on_each_member's_sign": {"agree": 5, "disagree": 0}, "on_each_pair's_order": {"agree": 3, "disagree": 0, "too_close_to_tell": 7}}, "PBEsol against r²SCAN+rVV10": {"on_each_member's_sign": {"agree": 5, "disagree": 0}, "on_each_pair's_order": {"agree": 4, "disagree": 0, "too_close_to_tell": 6}, "mean_difference": 0.062, "mean_absolute_difference_as_percent_of_the_mean_size": 27.7, "mean_absolute_difference_in_changes_between_members_as_percent_of_their_mean_size": 28.6}, "rev-vdW-DF2 against r²SCAN+rVV10": {"on_each_member's_sign": {"agree": 5, "disagree": 0}, "on_each_pair's_order": {"agree": 3, "disagree": 0, "too_close_to_tell": 7}, "mean_difference": 0.018, "mean_absolute_difference_as_percent_of_the_mean_size": 11.6, "mean_absolute_difference_in_changes_between_members_as_percent_of_their_mean_size": 57.1}}}, {"quantity": "heaped less flat, for the whole cluster (positive if flat is lower), in eV", "methods_and_checks": ["Slab DFT in our DFT code, on the lowest flat and heaped clusters that a search with learned potentials and DFT found. Each semilocal method relaxed those, and any hybrid's or VASP's values are single points. A positive binding is a gain. One that breaks or much stretches a bond of the slab counts as reacted, and is used only where no other was found, or where most clusters react. A cluster is heaped if an atom sits on top of others, or stands over 1.2 Å above one and clearly further from the slab, so an upright one counts. Any other is called flat, and can be tilted, puckered or even three-dimensional. Either may be a saddle. This method missed our own marks against measurements. In r²SCAN+rVV10, dimers' binding on metals had a median error of 47% (0.09 eV; always guessing the measured median gives 34%), too strong in 6 of 14, with the right sign in 10 of 11 changes over 0.1 eV. Lone atoms' binding, nearly all on metals, had a median error of 26% (0.53 eV; always guessing the measured median gives 15%), too strong in 21 of 26, with the right sign in 48 of 62 changes over 0.1 eV. Whether the flat cluster of six is the lower gave the observed wetting in 50 of 59 pairs, and wrongly said 'wets' in 9 and 'does not wet' in 0, while guessing that metals alone are wetted gets 50. No nitride, silica or passivated face was among these. The search can miss a form's lowest cluster, and the slab, its mesh or a sheet's cell can be too small. A search of twice the effort from another seed, on 25 random pairs whose surface mostly stays intact, ended over 0.1 eV lower for 8 of 129 structures and as much higher for 1 (by at most 1.2 eV, or 11% of that one's binding against free atoms). It found 6 forms that the first hadn't, and missed 3. With a denser mesh (and a metal one layer thicker) or a wider sheet, the binding per atom of 12 clusters of four against free atoms moved by at most 0.09 eV (2%). Heaped less flat moved by at most 0.11 eV (10% of its mean size), but for one case whose new search missed the lowest heap, by 2.0 eV."], "members": [{"member": "4 atoms", "note": "Its flat form's atoms differ in height by 1.9 Å, so that form isn't a level layer. Its heaped form reaches 0.9 Å deeper than the flat one, into the surface or a hollow of it, and so isn't a mound on top. Its own record lists doubts.", "r²SCAN+rVV10": 1.02, "PBEsol": 0.98, "rev-vdW-DF2": 0.71, "HSE06+D3(BJ)": 0.82}, {"member": "5 atoms", "note": "Its flat form's atoms differ in height by 2.0 Å, so that form isn't a level layer. Its own record lists doubts.", "r²SCAN+rVV10": 0.8, "PBEsol": 0.89, "rev-vdW-DF2": 0.56}, {"member": "6 atoms", "note": "Its flat form's atoms differ in height by 1.9 Å, so that form isn't a level layer. Its own record lists doubts.", "r²SCAN+rVV10": 0.65, "PBEsol": 0.64, "rev-vdW-DF2": 0.58, "HSE06+D3(BJ)": 0.79}], "agreement": {"margin": 0.05, "all methods": {"on_each_member's_sign": {"agree": 3, "disagree": 0}, "on_each_pair's_order": {"agree": 1, "disagree": 0, "too_close_to_tell": 2}}, "PBEsol against r²SCAN+rVV10": {"on_each_member's_sign": {"agree": 3, "disagree": 0}, "on_each_pair's_order": {"agree": 3, "disagree": 0}, "mean_difference": 0.0133, "mean_absolute_difference_as_percent_of_the_mean_size": 5.7, "mean_absolute_difference_in_changes_between_members_as_percent_of_their_mean_size": 35.1}, "rev-vdW-DF2 against r²SCAN+rVV10": {"on_each_member's_sign": {"agree": 3, "disagree": 0}, "on_each_pair's_order": {"agree": 2, "disagree": 0, "too_close_to_tell": 1}, "mean_difference": -0.207, "mean_absolute_difference_as_percent_of_the_mean_size": 25.1, "mean_absolute_difference_in_changes_between_members_as_percent_of_their_mean_size": 64.9}, "HSE06+D3(BJ) against r²SCAN+rVV10": {"on_each_member's_sign": {"agree": 2, "disagree": 0}, "on_each_pair's_order": {"agree": 0, "disagree": 0, "too_close_to_tell": 1}, "mean_difference": -0.03, "mean_absolute_difference_as_percent_of_the_mean_size": 20.4, "mean_absolute_difference_in_changes_between_members_as_percent_of_their_mean_size": 91.9}}}]}